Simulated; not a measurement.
{"formula": "CoRhTe4", "space_group": "P2_1/c", "property": "plasma frequency and Fermi velocity", "method": {"name": "r²SCAN", "program": "The DFT code and BoltzTraP2 26.3.1", "known_error": "In our tests on 28 metals, its plasma frequencies missed the measured ones by 13% in the median and were mostly too high, most of all in the magnets Fe and FeSn, at 1.7 and 2.6 times the measured."}, "notes": ["BoltzTraP2 interpolated the bands from 1516 irreducible k-points. The sums over the Fermi surface are at 300 K, without spin–orbit coupling. The plasma frequency is Drude's, unscreened. All electrons are taken to have one mean free path λ, which isn't calculated. Correlations that make electrons heavier are left out.", "These are the figures of the magnetic order that is given, and can change much with that order.", "The remaining notes are on the crystal's structure and ground state.", "r²SCAN can give a metal moments that are too large, or that the real one lacks, and can choose the wrong order."], "structure": {"cell": {"a": 6.487, "b": 6.464, "c": 6.459, "beta": 90.29}, "sites": [["Co", "2a", 0, 0, 0], ["Rh", "2d", 0.5, 0, 0.5], ["Te", "4e", 0.125, 0.1271, 0.3716], ["Te", "4e", 0.3704, 0.628, 0.3721]], "relaxed_in": "r²SCAN", "starting_structure": "a guess, made by putting other elements into another crystal's structure, and relaxing or resizing it with learned potentials"}, "values": {"plasma_frequency_eV": 1.62, "rms_fermi_velocity_1e5_m_per_s": 3.59, "resistivity_times_mean_free_path_1e-16_ohm_m2": 72.3, "lowest_plasma_frequency_eV": 1.35, "highest_plasma_frequency_eV": 1.89, "resistivity_times_mean_free_path_along_best_axis_1e-16_ohm_m2": 57.2, "resistivity_times_mean_free_path_along_worst_axis_1e-16_ohm_m2": 98.2, "spin_polarisation_of_current_percent": 46}, "ground_state": {"method": "r²SCAN", "program": "dft", "energy_above_hull_meV_per_atom": 13, "magnetic_order": "ferromagnetic"}, "notes_on_the_results": {"notes": ["The plasma frequency is 1.89 eV at 11° from the normal to the ab plane, 1.57 along b and 1.35 at 11° from a, with a root mean square of 1.62.", "The resistivity times λ is 57.2 × 10⁻¹⁶ Ω m² at 9° from the normal to the ab plane, 72.2 along b and 98.2 at 9° from a, with a harmonic mean of 72.3.", "The mean plasma frequency is 1.38 eV for the majority spin and 0.84 eV for the minority spin, which add in squares. In these sums the two spins have 0.12 and 0.06 states per eV and atom, with root-mean-square velocities of 3.76 and 3.22 × 10⁵ m/s. With one relaxation time, the current's spin polarisation is 46%, in favour of the majority spin."]}, "run_times": {"this_property": ["r²SCAN single point with band energies, 9 runs (12 atoms, 320 k-points, spin-polarised): from 65 s (bands at 320 k-points) to 1.9 min (bands at 505 k-points) on 16 vCPUs, summing to 14 min.", "BoltzTraP2, band interpolation and Boltzmann transport, 4 runs (12 atoms): from 5 s (7 bands, 78 irreducible k-points) to 21 s (11 bands, 1,516 irreducible k-points) on 4 vCPUs (Intel Xeon), summing to 38 s.", "Together these used 3.9 vCPU-hours."]}}